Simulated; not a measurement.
{"series": "Single impacts of Ar at 25 eV on fluorinated monoclinic HfO₂(-111), with 18.3 F per nm², aimed at point 1 of an evenly scattered sequence", "what_changes": "the angle from the normal", "about": "These values are gathered from the members' own records, and the series may have further members that aren't given here. A pair of members is compared in the methods that have both. The methods disagree on it if two put it in opposite orders, each by more than any stated margin, and it's otherwise too close to tell if one is within that margin. Signs are counted likewise. A percentage is null where the mean size is within the margin. Agreement between methods doesn't show that they're right.", "quantities": [{"quantity": "the share of its energy that the projectile takes away, in %", "methods_and_checks": ["Each value is from one trajectory of a neutral atom into a slab at rest, by Born–Oppenheimer dynamics in VASP in the functional that is named. It hasn't been checked against measurements. The periodic cells are small, which can change what leaves and the damage. Such cells were tested against much larger ones with Ar, on a learned potential. Where either cell lost an atom off its top, both lost as many in about 70%. The counts of broken bonds differed by 28% of their mean. Bonds are judged by distance."], "members": [{"member": "0°", "note": "In r²SCAN: The Ar is reflected, and keeps 3.08 eV (12.3% of its energy). Nothing else leaves within 248 fs. Once relaxed, atoms of the slab that have moved by over 1 Å: none. The furthest move is 0.74 Å. Bonds between its remaining atoms that are broken: 1 Hf–F. New ones: none. That is only a rearrangement, within 0.2 eV of the untouched slab's energy.", "r²SCAN": 12.3}, {"member": "30°", "note": "In r²SCAN: The Ar is reflected, and keeps 2.78 eV (11.1% of its energy). Nothing else leaves within 252 fs. Once relaxed, atoms of the slab that have moved by over 1 Å: 2 F (the deepest began 1.0 Å above the host's top), of which 1 took a like atom's place. The furthest move is 2.32 Å. Bonds between its remaining atoms that are broken: 2 Hf–F. New ones: 3 Hf–F and 1 Hf–O (2.15 to 2.86 Å).", "r²SCAN": 11.1}, {"member": "55°", "note": "In r²SCAN: The Ar is reflected, and keeps 6.07 eV (24.3% of its energy). Nothing else leaves within 196 fs. Once relaxed, atoms of the slab that have moved by over 1 Å: none. The furthest move is 0.69 Å. Bonds between its remaining atoms that are broken: 1 Hf–F. New ones: none. That is only a rearrangement, within 0.2 eV of the untouched slab's energy.", "r²SCAN": 24.3}]}, {"quantity": "the projectile's greatest depth beneath the host's highest atom, in Å", "methods_and_checks": ["Each value is from one trajectory of a neutral atom into a slab at rest, by Born–Oppenheimer dynamics in VASP in the functional that is named. It hasn't been checked against measurements."], "members": [{"member": "0°", "r²SCAN": -0.43}, {"member": "30°", "r²SCAN": -1.04}, {"member": "55°", "r²SCAN": -1.22}]}, {"quantity": "the greatest kinetic energy of any of the slab's atoms, in eV", "methods_and_checks": ["Each value is from one trajectory of a neutral atom into a slab at rest, by Born–Oppenheimer dynamics in VASP in the functional that is named. It hasn't been checked against measurements."], "members": [{"member": "0°", "r²SCAN": 5.59}, {"member": "30°", "r²SCAN": 6.85}, {"member": "55°", "r²SCAN": 9.17}]}, {"quantity": "the potential energy at the step with the greatest force on the projectile, in eV", "methods_and_checks": ["Single points in VASP on structures from one r²SCAN trajectory for each member, counted from the slab at rest and the projectile far away. All the methods share those structures, and what an impact leaves is partly chance, so their agreement doesn't make a jump between members a trend. No such energy has been checked against a measurement."], "members": [{"member": "0°", "r²SCAN": 5.65, "r²SCAN+rVV10": 5.47, "PBEsol": 5.31, "RPBE": 6.24}, {"member": "30°", "r²SCAN": 9.79, "r²SCAN+rVV10": 9.56, "PBEsol": 9.23, "RPBE": 10.85}, {"member": "55°", "r²SCAN": 9.37, "r²SCAN+rVV10": 9.13, "PBEsol": 8.83, "RPBE": 10.44}], "agreement": {"margin": 0.2, "all methods": {"on_each_member's_sign": {"agree": 3, "disagree": 0}, "on_each_pair's_order": {"agree": 3, "disagree": 0}}, "r²SCAN+rVV10 against r²SCAN": {"on_each_member's_sign": {"agree": 3, "disagree": 0}, "on_each_pair's_order": {"agree": 3, "disagree": 0}, "mean_difference": -0.217, "mean_absolute_difference_as_percent_of_the_mean_size": 2.6, "mean_absolute_difference_in_changes_between_members_as_percent_of_their_mean_size": 1.4}, "PBEsol against r²SCAN": {"on_each_member's_sign": {"agree": 3, "disagree": 0}, "on_each_pair's_order": {"agree": 3, "disagree": 0}, "mean_difference": -0.48, "mean_absolute_difference_as_percent_of_the_mean_size": 5.8, "mean_absolute_difference_in_changes_between_members_as_percent_of_their_mean_size": 5.3}, "RPBE against r²SCAN": {"on_each_member's_sign": {"agree": 3, "disagree": 0}, "on_each_pair's_order": {"agree": 3, "disagree": 0}, "mean_difference": 0.907, "mean_absolute_difference_as_percent_of_the_mean_size": 11.0, "mean_absolute_difference_in_changes_between_members_as_percent_of_their_mean_size": 11.6}}}, {"quantity": "the lasting energy of the relaxed slab and of all that left it, in eV", "methods_and_checks": ["Single points in VASP on structures from one r²SCAN trajectory for each member, counted from the slab at rest and the projectile far away. All the methods share those structures, and what an impact leaves is partly chance, so their agreement doesn't make a jump between members a trend. No such energy has been checked against a measurement. The periodic cells are small, which can change what leaves and the damage. Such cells were tested against much larger ones with Ar, on a learned potential. Where either cell lost an atom off its top, both lost as many in about 70%. The counts of broken bonds differed by 28% of their mean. Bonds are judged by distance."], "members": [{"member": "0°", "r²SCAN": -0.01, "r²SCAN+rVV10": 0.02, "PBEsol": 0.01, "RPBE": -0.15}, {"member": "30°", "r²SCAN": 1.01, "r²SCAN+rVV10": 0.97, "PBEsol": 0.95, "RPBE": 1.26}, {"member": "55°", "r²SCAN": -0.02, "r²SCAN+rVV10": 0.02, "PBEsol": 0.0, "RPBE": -0.19}], "agreement": {"margin": 0.3, "all methods": {"on_each_member's_sign": {"agree": 1, "disagree": 0, "too_close_to_tell": 2}, "on_each_pair's_order": {"agree": 2, "disagree": 0, "too_close_to_tell": 1}}, "r²SCAN+rVV10 against r²SCAN": {"on_each_member's_sign": {"agree": 1, "disagree": 0, "too_close_to_tell": 2}, "on_each_pair's_order": {"agree": 2, "disagree": 0, "too_close_to_tell": 1}, "mean_difference": 0.01, "mean_absolute_difference_as_percent_of_the_mean_size": 10.6, "mean_absolute_difference_in_changes_between_members_as_percent_of_their_mean_size": 7.8}, "PBEsol against r²SCAN": {"on_each_member's_sign": {"agree": 1, "disagree": 0, "too_close_to_tell": 2}, "on_each_pair's_order": {"agree": 2, "disagree": 0, "too_close_to_tell": 1}, "mean_difference": -0.00667, "mean_absolute_difference_as_percent_of_the_mean_size": 9.6, "mean_absolute_difference_in_changes_between_members_as_percent_of_their_mean_size": 7.8}, "RPBE against r²SCAN": {"on_each_member's_sign": {"agree": 1, "disagree": 0, "too_close_to_tell": 2}, "on_each_pair's_order": {"agree": 2, "disagree": 0, "too_close_to_tell": 1}, "mean_difference": -0.02, "mean_absolute_difference_as_percent_of_the_mean_size": 53.8, "mean_absolute_difference_in_changes_between_members_as_percent_of_their_mean_size": 40.8}}}]}